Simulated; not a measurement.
{"material": "Pm-3m HoTl(100) on P4/ncc Sr₃SiO₅(101)", "family": "metals on semiconductors and insulators", "design": {"substrate": "Sr3SiO5", "film": "HoTl", "fit": 1}, "method": "One abrupt interface between two stoichiometric slabs in vacuum, at 0 K, with the film strained to the substrate. Indices are on the axes of each space group's standard setting. Each crystal was relaxed beforehand in r²SCAN+rVV10 in VASP. The learned potential PET-MAD ranked its faces and endings, and with D3 chose the arrangement, and but for magnetic metals and some other magnets set the film's thinning and inner displacements and each slab's far face, which DFT holds as they are. r²SCAN+rVV10 in our DFT code (PAW, 480 eV, dipole correction) relaxed up to 6 Å on each side of the interface, and the same atoms of each slab alone, for up to three pairs of endings. The values are those of the pair with the highest work of separation less the cost of its two cuts, which is the potential's less what the bare slabs gain in DFT. Band edges are those of the unstrained bulk crystals in HSE06, plus any spin–orbit shift from r²SCAN in VASP, lined up by the atoms' potentials in each slab's middle, and followed to the interface along any field there.", "check_against_measurements": {"summary": "The barriers were compared with published measurements on 249 pairs, whatever face was measured and with a pair's two barriers related by its measured gap, and were 0.45 eV off for electrons and 0.53 for holes (root mean square), with the largest misses on wide gaps. Their differences between two substrates under one metal beat predicting none, though for electrons only narrowly without the gaps of over 5 eV, but those between two metals on one substrate didn't: they were 0.44 eV off against 0.38, though 70% of those measured at 0.2 eV or more had the right sign. The works were compared with those of 62 pairs, mostly from liquid drops on ceramics or glass and then raised by 28% (the median by which the solid metals' calculated surface energies exceed their liquids' measured surface tensions), and were 0.76 J/m² too high on average, most of all on nitrides, SiC and diamond, and their differences were worse than predicting none (1.04 against 0.54 J/m²). The dipole is unchecked. Where two metals' barriers were calculated to differ by 0.65 eV or more, the measured difference was typically a third of that, so a ranking of metals is the calculation's, and may not hold in real contacts. The 25 electron barriers that were calculated at 0.6 eV or less, with 1.5 eV or more for holes, were 0.5 eV too low on average. About a fifth of the library was added after this comparison: most of its magnets, ordered alloys and semimetals, every crystal of over 24 atoms, and those with Pr, Nd or a noble gas. Eleven electron barriers with those metals, seven of them Cr's, were then 0.77 eV off, or 0.43 without Cr on BN, which was 2.2 eV too low. Three more were stopped unfinished.", "properties": {"electron barrier": {"bar": "missed, with an error in a change of substrate of 0.63 eV, against a bar of 0.40 and 1.31 for predicting no change", "least_change_taken_as_resolved": "0.65 eV"}, "hole barrier": {"bar": "missed, with an error in a change of substrate of 0.80 eV, against a bar of 0.40 and 1.71 for predicting no change", "least_change_taken_as_resolved": "0.8 eV"}}, "failed": {"a barrier's change between two metals on one substrate": "an error of 0.44 eV, against a bar of 0.40 and 0.38 for predicting no change", "work of separation": "an error in a change of 1.04 J/m², against a bar of 0.45 and 0.54 for predicting no change"}}, "known_limit": "Against measurements of liquid metals on crystals with a gap, this method's works of separation did worse than predicting no change. They are those of ideal, clean faces, and can be many times the measured ones, above all on diamond, SiC and nitrides. Where our DFT code holds a lanthanide's 4f shell in the core, it uses pslibrary's PAW files with an added f projector. That projector was set by agreement with VASP, so a repeat in VASP isn't wholly independent.", "warnings": ["The 4f electrons of Ho are held in the core, as for a trivalent atom, by pslibrary's PAW files with an added f projector that was set by agreement with VASP.", "Only those faces of Sr₃SiO₅ that have small cells were tried, so it may have one of lower energy.", "Nothing tests how far the two crystals would react in time, or whether this interface could be grown. Other faces, endings or oxygen contents can give very different values."], "caution": "Some of these results are doubtful; see the notes after them.", "substrate": {"formula": "Sr3SiO5", "space_group": "P4/ncc", "lattice_lengths_A": [6.902, 6.902, 10.787], "face": "(101)", "cells_in_the_ending": 1, "outer_planes_before_relaxing": "O₃, Sr₂O at 1.1 Å, Sr₂Si₂O₂ at 1.4 Å, Sr₂O at 1.8 Å (the cut goes through a plane of O₄, and leaves it partly filled, with O₃)", "on_the_relaxed_bare_face": "each element's outermost atom lies at a depth of 0.0 Å for O, 0.5 Å for Sr and 1.0 Å for Si", "hse06_gap_eV": 5.61, "r2scan_rvv10_gap_without_spin_orbit_coupling_eV": 4.64, "spin_orbit_coupling_included": true, "bare_ionisation_energy_eV": 5.8, "bare_electron_affinity_eV": 0.19}, "film": {"formula": "HoTl", "space_group": "Pm-3m", "lattice_lengths_A": [3.731, 3.731, 3.731], "face": "(100)", "cells_in_the_ending": 1, "outer_planes_before_relaxing": "Ho, Tl at 1.9 Å", "on_the_relaxed_bare_face": "each element's outermost atom lies at a depth of 0.0 Å for Ho and 1.8 Å for Tl", "note": "The lattice lengths are the unstrained crystal's, and the bare levels the strained film's.", "bare_work_function_eV": 3.44}, "fit": "13 cells of HoTl(100) on 2 of Sr₃SiO₅(101), with [02-3] along [10-1], in 176.8 Å² and 356 atoms; the film is strained by +2.6% and −4.8% in the plane and +2.7% along its normal", "values": {"electron_barrier_eV": 1.42, "hole_barrier_eV": 4.19, "work_of_separation_J_per_m2": 1.86, "shortest_distance_across_A": 2.05, "interface_dipole_eV": 1.83}, "standard_errors": {"work_of_separation_J_per_m2": 0.03, "electron_barrier_eV": 0.01, "hole_barrier_eV": 0.01, "interface_dipole_eV": 0.01, "shortest_distance_across_A": 0.01}, "definitions": {"electron_barrier_eV": "The substrate's conduction edge less the Fermi level.", "hole_barrier_eV": "The Fermi level less the substrate's valence edge.", "work_of_separation_J_per_m2": "The energy to part the interface into two relaxed slabs, with the film still strained.", "shortest_distance_across_A": "The shortest distance between an atom of the substrate and one of the film.", "interface_dipole_eV": "How far joining raises the film's levels against the substrate's, from where a common vacuum level puts them.", "standard_errors": "Rough allowances for tied endings, a field in a slab, charge in r²SCAN's bands or a semimetal's gap on the k-mesh. They aren't statistical, and leave out the method's own error."}, "search": ["the learned potential PET-MAD, with D3's dispersion, relaxed 64 placings of 4 pairs of endings, and has a work of separation of 1.79 J/m² for this one", "Sr₃SiO₅ ends, before relaxing and in one cell of its face, in O₃, Sr₂O at 1.1 Å, Sr₂Si₂O₂ at 1.4 Å, Sr₂O at 1.8 Å (the cut goes through a plane of O₄, and leaves it partly filled, with O₃)", "HoTl ends, before relaxing and in one cell of its face, in Ho, Tl at 1.9 Å", "the potential has no spin, and was given Y in place of Ho"], "other_endings": ["in the same DFT with Sr₃SiO₅ ending in O₂, O at 0.5 Å, Sr₂O at 1.2 Å, Sr₂Si₂O₂ at 1.6 Å (the cut goes through a plane of O₄, and leaves it partly filled, with O₂), which ranks 0.02 J/m² behind: electron barrier 1.39 eV, hole barrier 4.22 eV, dipole +1.81 eV and work of separation 1.91 J/m², with a bare ionisation energy of 5.85 eV for Sr₃SiO₅ and Ho–O nearest across (its joined cell's furthest atom, of O, moved 0.74 Å; less sure, for a field in a slab)", "in the same DFT with HoTl ending in Tl, Ho at 1.9 Å, which ranks 1.03 J/m² behind: electron barrier 2.96 eV, hole barrier 2.65 eV, dipole +0.89 eV and work of separation 0.82 J/m², with a bare work function of 4.04 eV for HoTl and Tl–O nearest across (its joined cell's furthest atom, of O, moved 0.86 Å; less sure, for a rearranged bare slab)", "another pair of endings ties with the first, in this ranking or in the potential's alone, so its values could have come first"], "bonding": "shortest distance across 2.05 Å (Ho–O, the film's atom first); contacts within 1.17 times their covalent radii and 0.7 Å of both atoms' shortest: Ho–O 6.2 per nm² at 2.05–2.68 Å, Ho–Sr 4.0 per nm² at 3.67–4.39 Å", "structure": {"cell_A": [[0.0, 12.807, 0.0], [-13.805, 0.0, 0.0], [0.0, 0.0, 50.4]], "symbols": "O O O Sr Sr O O Sr Si Si Sr O O Sr Sr O O O O O O Sr Sr O O Sr Si Si Sr O O Sr Sr O O O O O O Sr Sr O O Sr Si Si Sr O O Sr Sr O O O O O O Sr Sr O O Sr Si Si Sr O O Sr Sr O O O O O O Sr Sr O O Sr Si Si Sr O O Sr Sr O O O O O O Sr Sr O O Sr Si Si Sr O O Sr Sr O O O O O O Sr Sr O O Sr Si Si Sr O O Sr Sr O O O O O O Sr Sr O O Sr Si Si Sr O O Sr Sr O O O O O O Sr Sr O O Sr Si Si Sr O O Sr Sr O O O O O O Sr Sr O O Sr Si Si Sr O O Sr Sr O O O O O O Sr Sr O O Sr Si Si Sr O O Sr Sr O O O O O O Sr Sr O O Sr Si Si Sr O O Sr Sr O O O O O O Sr Sr O O Sr Si Si Sr O O Sr Sr O O O O O O Sr Sr O O Sr Si Si Sr O O Sr Sr O O O Tl Ho Tl Ho Tl Ho Tl Ho Tl Ho Tl Ho Tl Ho Tl Ho Tl Ho Tl Ho Tl Ho Tl Ho Tl Ho Tl Ho Tl Ho Tl Ho Tl Ho Tl Ho Tl Ho Tl Ho Tl Ho Tl Ho Tl Ho Tl Ho Tl Ho Tl Ho Tl Ho Tl Ho Tl Ho Tl Ho Tl Ho Tl Ho Tl Ho Tl Ho Tl Ho Tl Ho Tl Ho Tl Ho Tl Ho Tl Ho Tl Ho Tl Ho Tl Ho Tl Ho Tl Ho Tl Ho Tl Ho Tl Ho Tl Ho Tl Ho Tl Ho Tl Ho", "substrate_atoms": 252, "positions_from_the_learned_potential_A": [[-1.99, 7.38, 7.71], [-6.86, 10.2, 7.63], [-5.47, 1.94, 7.82], [-5.66, 4.51, 8.36], [-2.03, 10.96, 8.11], [-0.87, 0.42, 8.41], [-4.51, 6.67, 8.38], [-3.17, 1.69, 8.83], [-6.83, 1.72, 8.69], [-3.29, 7.8, 8.59], [-6.64, 8.15, 8.48], [-0.87, 3.08, 8.62], [-3.87, 9.32, 8.6], [-5.57, 11.63, 8.79], [-2.07, 5.22, 9.1], [-2.79, 7.47, 10.13], [-3.47, 12.4, 9.8], [-6.3, 1.48, 10.24], [-4.08, 3.83, 10.04], [-6.9, 5.54, 10.15], [-1.25, 10.28, 10.43], [-4.75, 6.47, 11.16], [-1.26, 12.79, 11.15], [-6.17, 8.53, 11.1], [-2.44, 2.22, 11.37], [-3.54, 9.83, 11.31], [-3.45, 3.5, 11.53], [-6.97, 9.91, 11.48], [-6.96, 3.43, 11.63], [-5.92, 11.16, 11.44], [-2.65, 4.86, 11.93], [-4.76, 0.49, 11.89], [-1.3, 7.0, 11.93], [-4.53, 3.06, 12.68], [-3.45, 7.87, 12.83], [-0.72, 9.65, 12.97], [-2.73, 12.03, 12.99], [-6.9, 1.0, 13.13], [-5.83, 5.81, 13.29], [-5.62, 8.33, 14.06], [-2.17, 1.92, 14.06], [-0.72, 3.95, 14.07], [-4.53, 10.54, 14.36], [-3.45, 5.43, 14.4], [-6.9, 5.37, 14.44], [-3.45, 11.77, 14.44], [-6.9, 11.71, 14.48], [-1.08, 6.59, 14.51], [-4.18, 0.38, 14.81], [-5.62, 2.4, 14.81], [-2.17, 8.81, 14.81], [-2.38, 11.32, 15.58], [-3.45, 3.33, 15.74], [-6.18, 5.11, 15.88], [-4.18, 7.48, 15.9], [-6.9, 9.26, 16.04], [-1.08, 1.27, 16.2], [-4.73, 10.19, 16.97], [-1.28, 3.78, 16.97], [-6.18, 12.21, 16.97], [-2.38, 6.0, 17.27], [-3.45, 0.89, 17.3], [-3.45, 7.23, 17.34], [-6.9, 0.82, 17.34], [-6.9, 7.16, 17.38], [-5.83, 2.05, 17.42], [-2.73, 8.64, 17.71], [-4.73, 4.26, 17.72], [-1.28, 10.67, 17.72], [-4.53, 6.78, 18.49], [-3.45, 11.6, 18.64], [-0.72, 0.56, 18.79], [-2.73, 2.94, 18.81], [-6.9, 4.72, 18.95], [-5.83, 9.53, 19.1], [-5.62, 12.05, 19.87], [-2.17, 5.64, 19.87], [-0.72, 7.67, 19.88], [-4.53, 1.45, 20.18], [-3.45, 9.15, 20.21], [-6.9, 9.09, 20.25], [-3.45, 2.68, 20.25], [-6.9, 2.62, 20.29], [-1.08, 10.31, 20.32], [-4.18, 4.1, 20.62], [-5.62, 6.12, 20.63], [-2.17, 12.53, 20.63], [-2.38, 2.24, 21.4], [-3.45, 7.05, 21.55], [-6.18, 8.83, 21.69], [-4.18, 11.2, 21.71], [-6.88, 0.23, 21.84], [-1.2, 4.99, 22.19], [-4.71, 1.13, 22.74], [-1.31, 7.53, 22.85], [-6.07, 3.24, 22.85], [-2.36, 9.77, 23.14], [-3.58, 4.6, 23.13], [-3.45, 10.99, 23.17], [-6.93, 4.58, 23.2], [-6.87, 10.94, 23.1], [-5.97, 5.9, 23.29], [-2.73, 12.41, 23.53], [-4.71, 8.11, 23.46], [-1.27, 1.56, 23.52], [-4.56, 10.59, 24.3], [-3.44, 2.43, 24.6], [-0.61, 4.37, 24.75], [-2.88, 7.21, 24.86], [-6.84, 8.55, 24.8], [-5.94, 0.6, 24.77], [-5.6, 2.99, 25.7], [-1.98, 9.38, 25.83], [-0.49, 11.3, 25.53], [-4.29, 5.12, 25.64], [-3.58, 0.1, 26.04], [-6.96, 0.02, 25.91], [-3.51, 6.45, 26.16], [-6.79, 6.42, 25.83], [-1.13, 0.99, 26.48], [-4.55, 7.48, 26.94], [-5.62, 9.98, 26.47], [-2.22, 3.53, 26.39], [-2.24, 6.0, 27.1], [-3.42, 10.77, 27.18], [-5.99, 12.49, 27.18], [-8.89, 7.38, 7.71], [-13.77, 10.2, 7.63], [-12.37, 1.94, 7.82], [-12.56, 4.51, 8.36], [-8.93, 10.96, 8.11], [-7.77, 0.42, 8.41], [-11.41, 6.67, 8.38], [-10.07, 1.69, 8.83], [-13.73, 1.72, 8.69], [-10.2, 7.8, 8.59], [-13.54, 8.15, 8.48], [-7.77, 3.08, 8.62], [-10.77, 9.32, 8.6], [-12.47, 11.63, 8.79], [-8.97, 5.22, 9.1], [-9.69, 7.47, 10.13], [-10.37, 12.4, 9.8], [-13.21, 1.48, 10.24], [-10.99, 3.83, 10.04], [-13.8, 5.54, 10.15], [-8.15, 10.28, 10.43], [-11.66, 6.47, 11.16], [-8.16, 12.79, 11.15], [-13.07, 8.53, 11.1], [-9.34, 2.22, 11.37], [-10.44, 9.83, 11.31], [-10.35, 3.5, 11.53], [-0.07, 9.91, 11.48], [-0.05, 3.43, 11.63], [-12.82, 11.16, 11.44], [-9.55, 4.86, 11.93], [-11.67, 0.49, 11.89], [-8.2, 7.0, 11.93], [-11.43, 3.06, 12.68], [-10.35, 7.87, 12.83], [-7.63, 9.65, 12.97], [-9.63, 12.03, 12.99], [0.0, 1.0, 13.13], [-12.73, 5.81, 13.29], [-12.53, 8.33, 14.06], [-9.07, 1.92, 14.06], [-7.63, 3.95, 14.07], [-11.43, 10.54, 14.36], [-10.35, 5.43, 14.4], [0.0, 5.37, 14.44], [-10.35, 11.77, 14.44], [0.0, 11.71, 14.48], [-7.98, 6.59, 14.51], [-11.08, 0.38, 14.81], [-12.53, 2.4, 14.81], [-9.07, 8.81, 14.81], [-9.28, 11.32, 15.58], [-10.35, 3.33, 15.74], [-13.08, 5.11, 15.88], [-11.08, 7.48, 15.9], [0.0, 9.26, 16.04], [-7.98, 1.27, 16.2], [-11.63, 10.19, 16.97], [-8.18, 3.78, 16.97], [-13.08, 12.21, 16.97], [-9.28, 6.0, 17.27], [-10.35, 0.89, 17.3], [-10.35, 7.23, 17.34], [0.0, 0.82, 17.34], [0.0, 7.16, 17.38], [-12.73, 2.05, 17.42], [-9.63, 8.64, 17.71], [-11.63, 4.26, 17.72], [-8.18, 10.67, 17.72], [-11.43, 6.78, 18.49], [-10.35, 11.6, 18.64], [-7.63, 0.56, 18.79], [-9.63, 2.94, 18.81], [0.0, 4.72, 18.95], [-12.73, 9.53, 19.1], [-12.53, 12.05, 19.87], [-9.07, 5.64, 19.87], [-7.63, 7.67, 19.88], [-11.43, 1.45, 20.18], [-10.35, 9.15, 20.21], [0.0, 9.09, 20.25], [-10.35, 2.68, 20.25], [0.0, 2.62, 20.29], [-7.98, 10.31, 20.32], [-11.08, 4.1, 20.62], [-12.53, 6.12, 20.63], [-9.07, 12.53, 20.63], [-9.28, 2.24, 21.4], [-10.35, 7.05, 21.55], [-13.08, 8.83, 21.69], [-11.08, 11.2, 21.71], [-13.8, 0.19, 21.88], [-8.05, 4.94, 22.08], [-11.63, 1.1, 22.74], [-8.16, 7.54, 22.7], [-13.08, 3.18, 22.87], [-9.27, 9.71, 23.06], [-10.4, 4.57, 23.08], [-10.31, 10.97, 23.13], [-0.02, 4.6, 23.23], [-13.78, 10.9, 23.11], [-12.76, 5.83, 23.2], [-9.58, 12.4, 23.42], [-11.6, 7.99, 23.47], [-8.14, 1.6, 23.48], [-11.29, 10.59, 24.39], [-10.38, 2.37, 24.51], [-7.61, 4.25, 24.67], [-9.39, 6.93, 24.75], [-13.67, 8.38, 24.88], [-12.87, 0.64, 24.87], [-12.45, 2.97, 25.62], [-8.97, 9.36, 25.62], [-7.66, 11.43, 25.48], [-11.08, 5.07, 25.56], [-10.26, 12.77, 25.9], [-13.75, 12.72, 26.04], [-10.16, 6.32, 26.04], [-13.53, 6.37, 26.18], [-8.06, 1.2, 26.09], [-11.08, 7.53, 26.66], [-12.4, 9.78, 26.46], [-9.2, 3.36, 26.36], [-9.11, 5.86, 27.24], [-10.19, 10.83, 27.58], [-12.8, 12.5, 27.36], [-13.2, 6.44, 42.77], [-10.55, 6.94, 40.97], [-13.19, 6.45, 39.07], [-10.54, 6.94, 37.09], [-13.2, 6.45, 35.17], [-10.54, 7.03, 33.25], [-13.09, 6.36, 31.35], [-10.67, 7.06, 28.91], [-0.46, 11.37, 42.77], [-11.61, 11.86, 40.97], [-0.45, 11.37, 39.07], [-11.6, 11.86, 37.09], [-0.45, 11.37, 35.17], [-11.6, 11.84, 33.16], [-0.47, 11.56, 31.07], [-11.61, 11.84, 29.13], [-2.58, 8.41, 42.77], [-13.73, 8.91, 40.97], [-2.57, 8.42, 39.07], [-13.73, 8.91, 37.09], [-2.58, 8.42, 35.17], [-13.79, 8.97, 33.22], [-2.85, 8.29, 31.09], [-0.04, 8.82, 29.86], [-1.52, 3.49, 42.77], [-12.67, 3.98, 40.97], [-1.51, 3.49, 39.07], [-12.67, 3.98, 37.09], [-1.52, 3.49, 35.17], [-12.65, 3.88, 33.24], [-1.49, 3.34, 31.12], [-12.66, 3.98, 29.49], [-3.64, 0.53, 42.77], [-0.99, 1.03, 40.97], [-3.63, 0.54, 39.07], [-0.99, 1.03, 37.09], [-3.64, 0.54, 35.17], [-1.05, 0.99, 33.26], [-3.41, 0.51, 31.01], [-0.76, 1.04, 28.79], [-5.76, 10.38, 42.77], [-3.11, 10.88, 40.97], [-5.76, 10.39, 39.07], [-3.11, 10.88, 37.09], [-5.76, 10.39, 35.17], [-3.13, 10.83, 33.12], [-5.81, 10.3, 30.87], [-3.03, 10.79, 29.21], [-7.89, 7.43, 42.77], [-5.24, 7.92, 40.97], [-7.88, 7.43, 39.07], [-5.23, 7.92, 37.09], [-7.89, 7.43, 35.17], [-5.34, 7.98, 33.16], [-8.06, 7.52, 30.98], [-5.34, 7.62, 29.09], [-4.7, 5.46, 42.77], [-2.05, 5.95, 40.97], [-4.7, 5.46, 39.07], [-2.05, 5.95, 37.09], [-4.7, 5.46, 35.17], [-2.07, 5.93, 33.16], [-4.76, 5.53, 31.21], [-1.93, 5.91, 29.27], [-6.83, 2.5, 42.77], [-4.17, 3.0, 40.97], [-6.82, 2.51, 39.07], [-4.17, 3.0, 37.09], [-6.83, 2.51, 35.17], [-4.19, 2.96, 33.16], [-6.89, 2.59, 31.17], [-4.27, 3.06, 29.58], [-8.95, 12.35, 42.77], [-6.3, 0.04, 40.97], [-8.94, 12.36, 39.07], [-6.3, 0.04, 37.09], [-8.95, 12.36, 35.17], [-6.23, 12.8, 33.11], [-8.87, 12.27, 31.2], [-6.15, 0.16, 29.27], [-11.07, 9.4, 42.77], [-8.42, 9.89, 40.97], [-11.07, 9.4, 39.07], [-8.42, 9.89, 37.09], [-11.07, 9.4, 35.17], [-8.37, 9.88, 33.2], [-11.02, 9.38, 31.13], [-8.73, 10.11, 29.08], [-10.01, 4.47, 42.77], [-7.36, 4.97, 40.97], [-10.01, 4.48, 39.07], [-7.36, 4.97, 37.09], [-10.01, 4.48, 35.17], [-7.39, 5.03, 33.13], [-10.12, 4.73, 31.19], [-7.78, 5.04, 29.15], [-12.14, 1.52, 42.77], [-9.48, 2.01, 40.97], [-12.13, 1.52, 39.07], [-9.48, 2.01, 37.09], [-12.14, 1.52, 35.17], [-9.48, 2.02, 33.23], [-12.36, 1.41, 31.18], [-9.65, 2.0, 29.83]], "relaxed_positions_A": [[-1.99, 7.38, 7.71], [-6.86, 10.2, 7.63], [-5.47, 1.94, 7.82], [-5.66, 4.51, 8.36], [-2.03, 10.96, 8.11], [-0.87, 0.42, 8.41], [-4.51, 6.67, 8.38], [-3.17, 1.69, 8.83], [-6.83, 1.72, 8.69], [-3.29, 7.8, 8.59], [-6.64, 8.15, 8.48], [-0.87, 3.08, 8.62], [-3.87, 9.32, 8.6], [-5.57, 11.63, 8.79], [-2.07, 5.22, 9.1], [-2.79, 7.47, 10.13], [-3.47, 12.4, 9.8], [-6.3, 1.48, 10.24], [-4.08, 3.83, 10.04], [-6.9, 5.54, 10.15], [-1.25, 10.28, 10.43], [-4.75, 6.47, 11.16], [-1.26, 12.79, 11.15], [-6.17, 8.53, 11.1], [-2.44, 2.22, 11.37], [-3.54, 9.83, 11.31], [-3.45, 3.5, 11.53], [-6.97, 9.91, 11.48], [-6.96, 3.43, 11.63], [-5.92, 11.16, 11.44], [-2.65, 4.86, 11.93], [-4.76, 0.49, 11.89], [-1.3, 7.0, 11.93], [-4.53, 3.06, 12.68], [-3.45, 7.87, 12.83], [-0.72, 9.65, 12.97], [-2.73, 12.03, 12.99], [-6.9, 1.0, 13.13], [-5.83, 5.81, 13.29], [-5.62, 8.33, 14.06], [-2.17, 1.92, 14.06], [-0.72, 3.95, 14.07], [-4.53, 10.54, 14.36], [-3.45, 5.43, 14.4], [-6.9, 5.37, 14.44], [-3.45, 11.77, 14.44], [-6.9, 11.71, 14.48], [-1.08, 6.59, 14.51], [-4.18, 0.38, 14.81], [-5.62, 2.4, 14.81], [-2.17, 8.81, 14.81], [-2.38, 11.32, 15.58], [-3.45, 3.33, 15.74], [-6.18, 5.11, 15.88], [-4.18, 7.48, 15.9], [-6.9, 9.26, 16.04], [-1.08, 1.27, 16.2], [-4.73, 10.19, 16.97], [-1.28, 3.78, 16.97], [-6.18, 12.21, 16.97], [-2.38, 6.0, 17.27], [-3.45, 0.89, 17.3], [-3.45, 7.23, 17.34], [-6.9, 0.82, 17.34], [-6.9, 7.16, 17.38], [-5.83, 2.05, 17.42], [-2.73, 8.64, 17.71], [-4.73, 4.26, 17.72], [-1.28, 10.67, 17.72], [-4.53, 6.78, 18.49], [-3.45, 11.6, 18.64], [-0.72, 0.56, 18.79], [-2.73, 2.94, 18.81], [-6.9, 4.72, 18.95], [-5.83, 9.53, 19.1], [-5.62, 12.05, 19.87], [-2.17, 5.64, 19.87], [-0.72, 7.67, 19.88], [-4.53, 1.45, 20.18], [-3.45, 9.15, 20.21], [-6.9, 9.09, 20.25], [-3.45, 2.68, 20.25], [-6.9, 2.62, 20.29], [-1.08, 10.31, 20.32], [-4.18, 4.1, 20.62], [-5.62, 6.12, 20.63], [-2.17, 12.53, 20.63], [-2.38, 2.24, 21.4], [-3.45, 7.05, 21.55], [-6.18, 8.83, 21.69], [-4.18, 11.2, 21.71], [-6.88, 0.24, 21.78], [-1.17, 5.0, 22.17], [-4.69, 1.12, 22.74], [-1.29, 7.53, 22.88], [-6.08, 3.23, 22.78], [-2.36, 9.74, 23.1], [-3.56, 4.62, 23.14], [-3.42, 10.98, 23.16], [-6.92, 4.57, 23.17], [-6.86, 10.93, 23.14], [-5.94, 5.89, 23.24], [-2.69, 12.4, 23.48], [-4.71, 8.11, 23.48], [-1.24, 1.58, 23.51], [-4.52, 10.58, 24.3], [-3.39, 2.42, 24.55], [-0.56, 4.28, 24.72], [-2.86, 7.15, 24.82], [-6.84, 8.57, 24.7], [-5.9, 0.54, 24.72], [-5.56, 2.96, 25.73], [-1.98, 9.33, 25.91], [-0.57, 11.29, 25.55], [-4.3, 5.09, 25.6], [-3.51, 0.03, 26.02], [-6.91, 0.02, 25.89], [-3.52, 6.42, 26.13], [-6.81, 6.43, 25.86], [-1.05, 0.88, 26.74], [-4.56, 7.48, 26.86], [-5.63, 10.0, 26.48], [-2.23, 3.54, 26.41], [-2.26, 5.97, 27.07], [-3.41, 10.75, 27.22], [-5.94, 12.52, 27.17], [-8.89, 7.38, 7.71], [-13.77, 10.2, 7.63], [-12.37, 1.94, 7.82], [-12.56, 4.51, 8.36], [-8.93, 10.96, 8.11], [-7.77, 0.42, 8.41], [-11.41, 6.67, 8.38], [-10.07, 1.69, 8.83], [-13.73, 1.72, 8.69], [-10.2, 7.8, 8.59], [-13.54, 8.15, 8.48], [-7.77, 3.08, 8.62], [-10.77, 9.32, 8.6], [-12.47, 11.63, 8.79], [-8.97, 5.22, 9.1], [-9.69, 7.47, 10.13], [-10.37, 12.4, 9.8], [-13.21, 1.48, 10.24], [-10.99, 3.83, 10.04], [-13.8, 5.54, 10.15], [-8.15, 10.28, 10.43], [-11.66, 6.47, 11.16], [-8.16, 12.79, 11.15], [-13.07, 8.53, 11.1], [-9.34, 2.22, 11.37], [-10.44, 9.83, 11.31], [-10.35, 3.5, 11.53], [-0.07, 9.91, 11.48], [-0.05, 3.43, 11.63], [-12.82, 11.16, 11.44], [-9.55, 4.86, 11.93], [-11.67, 0.49, 11.89], [-8.2, 7.0, 11.93], [-11.43, 3.06, 12.68], [-10.35, 7.87, 12.83], [-7.63, 9.65, 12.97], [-9.63, 12.03, 12.99], [0.0, 1.0, 13.13], [-12.73, 5.81, 13.29], [-12.53, 8.33, 14.06], [-9.07, 1.92, 14.06], [-7.63, 3.95, 14.07], [-11.43, 10.54, 14.36], [-10.35, 5.43, 14.4], [0.0, 5.37, 14.44], [-10.35, 11.77, 14.44], [0.0, 11.71, 14.48], [-7.98, 6.59, 14.51], [-11.08, 0.38, 14.81], [-12.53, 2.4, 14.81], [-9.07, 8.81, 14.81], [-9.28, 11.32, 15.58], [-10.35, 3.33, 15.74], [-13.08, 5.11, 15.88], [-11.08, 7.48, 15.9], [0.0, 9.26, 16.04], [-7.98, 1.27, 16.2], [-11.63, 10.19, 16.97], [-8.18, 3.78, 16.97], [-13.08, 12.21, 16.97], [-9.28, 6.0, 17.27], [-10.35, 0.89, 17.3], [-10.35, 7.23, 17.34], [0.0, 0.82, 17.34], [0.0, 7.16, 17.38], [-12.73, 2.05, 17.42], [-9.63, 8.64, 17.71], [-11.63, 4.26, 17.72], [-8.18, 10.67, 17.72], [-11.43, 6.78, 18.49], [-10.35, 11.6, 18.64], [-7.63, 0.56, 18.79], [-9.63, 2.94, 18.81], [0.0, 4.72, 18.95], [-12.73, 9.53, 19.1], [-12.53, 12.05, 19.87], [-9.07, 5.64, 19.87], [-7.63, 7.67, 19.88], [-11.43, 1.45, 20.18], [-10.35, 9.15, 20.21], [0.0, 9.09, 20.25], [-10.35, 2.68, 20.25], [0.0, 2.62, 20.29], [-7.98, 10.31, 20.32], [-11.08, 4.1, 20.62], [-12.53, 6.12, 20.63], [-9.07, 12.53, 20.63], [-9.28, 2.24, 21.4], [-10.35, 7.05, 21.55], [-13.08, 8.83, 21.69], [-11.08, 11.2, 21.71], [-13.8, 0.19, 21.82], [-8.03, 4.95, 22.04], [-11.66, 1.09, 22.79], [-8.15, 7.53, 22.74], [-13.07, 3.17, 22.74], [-9.27, 9.7, 23.04], [-10.4, 4.54, 23.13], [-10.3, 10.96, 23.13], [0.02, 4.56, 23.21], [-13.81, 10.9, 23.18], [-12.73, 5.81, 23.19], [-9.55, 12.38, 23.4], [-11.58, 7.99, 23.49], [-8.13, 1.59, 23.48], [-11.3, 10.59, 24.38], [-10.38, 2.36, 24.5], [-7.6, 4.26, 24.62], [-9.41, 6.93, 24.78], [-13.66, 8.39, 24.82], [-13.04, 0.68, 24.84], [-12.39, 2.91, 25.82], [-8.94, 9.35, 25.65], [-7.65, 11.44, 25.49], [-11.06, 5.03, 25.58], [-10.16, 12.7, 25.94], [-13.72, 12.67, 26.09], [-10.17, 6.28, 26.08], [-13.54, 6.34, 26.16], [-7.98, 1.22, 26.03], [-11.11, 7.48, 26.71], [-12.41, 9.75, 26.5], [-9.14, 3.34, 26.38], [-9.11, 5.82, 27.26], [-10.12, 10.72, 27.62], [-12.5, 12.27, 27.11], [-13.28, 6.46, 42.64], [-10.63, 6.95, 40.84], [-13.28, 6.46, 38.94], [-10.63, 6.96, 36.96], [-13.28, 6.46, 35.04], [-10.6, 7.04, 33.13], [-13.21, 6.4, 31.41], [-10.81, 7.02, 28.94], [-0.54, 11.38, 42.64], [-11.69, 11.88, 40.84], [-0.53, 11.39, 38.94], [-11.69, 11.88, 36.96], [-0.54, 11.39, 35.04], [-11.64, 11.85, 33.02], [-0.49, 11.59, 30.98], [-11.54, 11.85, 29.02], [-2.66, 8.43, 42.64], [-13.82, 8.92, 40.84], [-2.66, 8.44, 38.94], [-13.81, 8.93, 36.96], [-2.66, 8.43, 35.04], [-13.86, 9.03, 33.16], [-2.92, 8.31, 31.1], [-0.08, 8.86, 29.84], [-1.6, 3.5, 42.64], [-12.75, 4.0, 40.84], [-1.6, 3.51, 38.94], [-12.75, 4.0, 36.96], [-1.6, 3.51, 35.04], [-12.71, 3.87, 33.14], [-1.68, 3.47, 31.2], [-12.74, 4.0, 29.56], [-3.73, 0.55, 42.64], [-1.07, 1.04, 40.84], [-3.72, 0.55, 38.94], [-1.07, 1.04, 36.96], [-3.73, 0.55, 35.04], [-1.16, 0.99, 33.14], [-3.62, 0.49, 31.06], [-1.14, 1.24, 28.95], [-5.85, 10.4, 42.64], [-3.2, 10.89, 40.84], [-5.84, 10.41, 38.94], [-3.19, 10.9, 36.96], [-5.85, 10.4, 35.04], [-3.19, 10.83, 33.06], [-5.85, 10.27, 30.84], [-3.09, 10.78, 29.24], [-7.97, 7.44, 42.64], [-5.32, 7.94, 40.84], [-7.97, 7.45, 38.94], [-5.32, 7.94, 36.96], [-7.97, 7.45, 35.04], [-5.44, 8.0, 33.08], [-8.08, 7.5, 31.03], [-5.33, 7.61, 28.99], [-4.79, 5.47, 42.64], [-2.13, 5.97, 40.84], [-4.78, 5.48, 38.94], [-2.13, 5.97, 36.96], [-4.79, 5.48, 35.04], [-2.12, 6.0, 33.11], [-4.73, 5.56, 31.18], [-1.92, 5.94, 29.22], [-6.91, 2.52, 42.64], [-4.26, 3.01, 40.84], [-6.91, 2.52, 38.94], [-4.26, 3.01, 36.96], [-6.91, 2.52, 35.04], [-4.31, 2.99, 33.12], [-7.05, 2.56, 31.13], [-4.44, 3.09, 29.54], [-9.04, 12.37, 42.64], [-6.38, 0.06, 40.84], [-9.03, 12.38, 38.94], [-6.38, 0.06, 36.96], [-9.03, 12.37, 35.04], [-6.3, 12.82, 33.03], [-8.89, 12.32, 31.1], [-6.27, 0.11, 29.25], [-11.16, 9.41, 42.64], [-8.51, 9.91, 40.84], [-11.15, 9.42, 38.94], [-8.5, 9.91, 36.96], [-11.16, 9.42, 35.04], [-8.44, 9.94, 33.07], [-11.1, 9.41, 31.09], [-8.72, 9.97, 29.08], [-10.1, 4.49, 42.64], [-7.44, 4.98, 40.84], [-10.09, 4.49, 38.94], [-7.44, 4.99, 36.96], [-10.1, 4.49, 35.04], [-7.41, 5.0, 33.03], [-10.11, 4.68, 31.2], [-7.82, 5.14, 29.13], [-12.22, 1.53, 42.64], [-9.57, 2.03, 40.84], [-12.21, 1.54, 38.94], [-9.57, 2.03, 36.96], [-12.22, 1.54, 35.04], [-9.59, 2.0, 33.14], [-12.51, 1.36, 31.1], [-9.84, 2.03, 29.74]], "largest_force_eV_per_A": 0.076}, "notes_on_the_results": {"warnings": ["Sr₃SiO₅'s bare levels, and so the dipole, are those of its partly filled plane, and may be far from a real surface's. So may the line-up, where the crystals hardly bond.", "Alone, the slab of Sr₃SiO₅ has rearranged, moving an atom of O by 1.3 Å. Its bare levels are that slab's, and the work is measured against it."]}, "run_times": ["structure search with the learned potential PET-MAD and D3 (356 atoms): 1,317 s on 16 vCPUs (Intel Xeon).", "r²SCAN+rVV10 potentials and edges of a bulk crystal in our DFT code (36 atoms): 10 s on 16 vCPUs (AMD EPYC).", "HSE06 band edges of a bulk crystal in our DFT code (36 atoms): 8 s on 60 vCPUs (AMD EPYC).", "r²SCAN+rVV10 relaxation of a slab in our DFT code, 3 runs (356 atoms): 1,539 to 2,182 s each on 60 vCPUs (AMD EPYC, Intel Xeon).", "r²SCAN+rVV10 single point of a slab in our DFT code, 3 runs (356 atoms): 553 to 1,324 s each on 60 vCPUs (AMD EPYC, Intel Xeon).", "r²SCAN+rVV10 relaxation of a slab in our DFT code, 4 runs (104 to 252 atoms): 155 to 863 s each on 16 vCPUs (Intel Xeon).", "r²SCAN+rVV10 single point of a slab in our DFT code, 4 runs (104 to 252 atoms): 84 to 1,038 s each on 16 vCPUs (Intel Xeon)."]}